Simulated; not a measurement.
{"reaction": "Si(CH3)3(N(CH3)2) + SiH(NH2)3 → SiH(CH3)3 + Si(NH2)3(N(CH3)2)", "site": "SiH(NH2)3 stands for a hydride on nitride. The surface is silicon nitride.", "what": "Exchange. It breaks Si–N and Si–H, and makes Si–H and Si–N.", "about": "In area-selective deposition, unwanted growth often starts at a few sites or flaws of the surface that should stay bare. This is one first reaction at such a site, of a precursor, a fragment of one, an inhibitor, a co-reactant or a by-product. The second reactant is a small molecule that stands for one site of a surface, and its other groups only cap the bonds that would go on into the solid. It's free in the gas, so it lacks the solid's stiffness, crowding and neighbouring sites, and a cap that bends round and binds can set a value or a trend. Each molecule is taken as a monomer, though some dimerise, as many of Al's do. The entropies and rates are those of two free molecules, so they don't give a chance of sticking to a surface. The reaction was listed by rule, so the same pair may react faster in another way, and its molecules may never have been made. A complex may be held by a cap, and needn't be the lowest. Formulas show which atoms were joined at the start, and no multiple bonds.", "method": {"program": "PySCF 2.15.1, in Gaussian basis sets with density fitting. Elements beyond Kr have scalar-relativistic core potentials, and lighter ones no relativity.", "search": "The learned potential OrbMol-v2 searched each molecule's shapes, conformers and spins. It sought the path from random guesses with the bonds half made, and by drawing the free molecules together, and followed each saddle down on both sides. Isomers of one complex are taken to interconvert freely.", "structures": "The lowest few forms of each molecule and the lowest path's saddles were relaxed in ωB97X-D3(BJ), in def2-TZVP with def2-SVP on C and H. So were that path's intermediates, and the reactants' complex and the deepest one where the potential binds them by over 34 kJ/mol, in one whole spin. That functional also gave the harmonic vibrations (by finite differences), the dipoles, the Mayer bond orders and the Hirshfeld charges, whose free atoms are spherical, spin-restricted Hartree–Fock ones.", "energies": "Single points on those structures in def2-TZVPD, with no counterpoise correction. ωB97M-V is the main method, and each molecule has the spin that is lowest in it. Open shells are unrestricted, and so is a singlet saddle, pair's complex or molecule with a partly filled d shell, where ωB97X-D3(BJ) finds that lower. Those states were tested for stability only in that functional, from which the others start. The d⁰ molecules of Cr, Ru and Os were tested too, unless a doubt says otherwise, but are taken as open shells only where all four functionals prefer that by 8 kJ/mol or more, since exact exchange favours it. Other singlet molecules are restricted and untested. r²SCAN has no exact exchange, and usually puts barriers too low. Spin–orbit coupling is left out, but for the levels of free O, OH and halogen atoms, which are from separate first-order PBE0 runs in our DFT code.", "CCSD(T)": "On restricted Hartree–Fock orbitals with a frozen core, in def2-TZVPP, plus MP2's change on going to def2-QZVPP. It isn't extrapolated to a complete basis. Transition metals' outer s and p shells, and the d shells of Ga to Br and In to I, are correlated in these valence bases with no counterpoise correction, which overbinds their saddles and complexes (by up to 26 kJ/mol, or 39%, in a few tests in MP2).", "thermal_terms": "Ideal gases at 1 bar, of rigid rotors with unscaled harmonic vibrations, each in one conformer. The entropy of modes under about 100 cm⁻¹ is damped by Grimme's formula. All the methods share these terms.", "rates": "Transition-state theory from the free reactants over each saddle, with Eckart's tunnelling. That is in series with their meeting, as hard spheres 5 Å across, and with the products' parting, by detailed balance with such a meeting (or for a single product, with its falling apart at kT/h). They're forward rates, in the limit of high pressure, with any complex in a steady state. An error of 10 kJ/mol changes one eightfold at 300 °C. The shared entropies' error can be tenfold too, and isn't in the spread."}, "known_errors": ["Against measurements on small molecules, ωB97M-V missed three of our five marks. Its reaction enthalpies are off by 7 kJ/mol on average (8%) in 27 cases with no transition metal, which passed, and by 20 (24%) in 14 with one, which missed. Its 16 rates of abstraction are off threefold on average, which passed. Its 12 other rates are off twentyfold, and their changes between like cases by 106%, which missed. The worst are its only two of transition metals: Ti(NMe2)4 with NH3 is ten million times too slow, for no known reason, and Fe(CO)4 with H2, which changes spin, 20,000 times too fast. Its 20 activation energies are off by 7 kJ/mol (42%), which missed. In that order CCSD(T), which lacks that Ti case, is off by 6%, 16%, elevenfold, eightfold and 21%. Four more cases have no calculated rate. Nearly all the rates are of silanes and germanes, and none is of Mo, W, Ru, Rh or Ir, nor of an exchange between centres, a silylation, an addition to an oxo or a transfer of O.", "In 47 random cases with a rate, most of them small, a separate search from other random starts gave one over ten times higher in 1 (2%), by 300,000 times, and over ten times lower in 2.", "DFT refines only the potential's lowest saddle for a stage, unless that fails. ", "No site's model was checked against a measurement on a surface. So a small difference between two sites may be chance."], "molecules": {"Si(CH3)3(N(CH3)2)": {"spin": "singlet", "reacting_bonds": ["Si–N 1.74 Å, order 1.07"], "charges_e": ["Si +0.41"], "dipole_D": 0.31, "symmetry_number": 1}, "SiH(NH2)3": {"spin": "singlet", "reacting_bonds": ["Si–H 1.49 Å, order 0.95"], "charges_e": ["Si +0.42"], "dipole_D": 1.11, "symmetry_number": 1}, "SiH(CH3)3": {"spin": "singlet", "reacting_bonds": ["Si–H 1.49 Å, order 0.94"], "charges_e": ["Si +0.36"], "dipole_D": 0.64, "symmetry_number": 3}, "Si(NH2)3(N(CH3)2)": {"spin": "singlet", "reacting_bonds": ["Si–N 1.72 Å, order 1.11"], "charges_e": ["Si +0.47"], "dipole_D": 0.53, "symmetry_number": 1}}, "reaction_enthalpy_at_298_K_kJ_mol": {"ωB97M-V": -14.0, "PW6B95-D3(BJ)": -15.0, "PBE0-D3(BJ)": -15.0, "r²SCAN-D4": -15.3, "CCSD(T)": -14.4, "range": "1.3 kJ/mol, 9% of their mean size", "signs": "agree"}, "of_which_zero_point_kJ_mol": 2.0, "reaction_entropy_at_298_K_J_mol_K": -18.2, "ωB97M-V_reaction_free_energy_at_1_bar_kJ_mol": {"100 °C": -7.3, "200 °C": -5.6, "300 °C": -3.9, "400 °C": -2.2}, "paths": [{"whole_spin": "singlet", "tries": 224, "path": "The lowest found. A lower one may exist.", "stages": [{"saddle_between": "the reactants' complex and the products' complex, by descents on the potential, whose saddle is like this one", "imaginary_mode_cm-1": "163i", "enthalpy_over_the_free_reactants_at_298_K_kJ_mol": {"ωB97M-V": 94.9, "PW6B95-D3(BJ)": 90.9, "PBE0-D3(BJ)": 90.0, "r²SCAN-D4": 92.8, "range": "4.9 kJ/mol, 5% of their mean size", "signs": "agree"}, "of_which_zero_point_kJ_mol": 12.2, "entropy_at_298_K_J_mol_K": -223.7, "parting": ["Si–N 2.08 Å, order 0.52", "Si–H 1.90 Å, order 0.25"], "forming": ["Si–H 1.60 Å, order 0.66", "Si–N 1.84 Å, order 0.78"], "charge_on_the_first_reactants_atoms_e": 0.0, "structure_Å": "C 0.00 0.00 0.00; H -0.43 -0.94 -0.36; H 1.01 0.12 -0.43; H 0.10 -0.05 1.09; N -0.86 1.13 -0.39; C -1.13 1.07 -1.83; H -0.18 0.96 -2.39; H -1.62 2.00 -2.15; H -1.78 0.22 -2.06; Si -2.53 1.24 0.85; C -3.03 1.18 2.69; H -3.21 2.19 3.08; H -3.93 0.56 2.88; H -2.21 0.74 3.28; C -3.83 2.20 -0.12; H -4.78 1.64 -0.10; H -4.01 3.19 0.34; H -3.56 2.37 -1.17; C -2.91 -0.60 0.48; H -2.32 -1.29 1.11; H -2.79 -0.92 -0.57; H -3.97 -0.76 0.74; N 1.29 2.93 -0.88; H 2.13 2.40 -0.71; H 1.19 3.13 -1.86; Si -0.11 2.73 0.13; H -1.61 2.48 1.27; N -1.07 4.02 -0.48; H -1.94 4.28 -0.05; H -0.59 4.80 -0.88; N 0.68 2.57 1.65; H 1.60 2.97 1.76; H 0.16 2.58 2.51"}]}], "rates": {"°C": [100, 200, 300, 400], "log10_rate_constant_cm3_per_molecule_and_s": {"ωB97M-V": [-31.4, -28.4, -26.4, -24.9], "PW6B95-D3(BJ)": [-30.8, -27.9, -26.0, -24.6], "PBE0-D3(BJ)": [-30.7, -27.8, -25.9, -24.6], "r²SCAN-D4": [-31.1, -28.1, -26.2, -24.8], "range": [0.7, 0.6, 0.5, 0.3]}, "ωB97M-V_log10_chance_per_collision": [-21.9, -18.9, -17.0, -15.6], "ωB97M-V_limited_at_300_°C_by": "a saddle", "ωB97M-V_tunnelling_factor_at_the_highest_saddle": [1.0, 1.0, 1.0, 1.0]}, "run_times": ["search over shapes, conformers and spins, with the learned potential OrbMol-v2, 4 runs (11 to 22 atoms): 17 to 74 s each on 4 vCPUs (AMD EPYC, Intel Xeon).", "ωB97X-D3(BJ) relaxations and vibrations, and single points in four functionals, in PySCF, 3 runs (11 to 22 atoms): 147 to 660 s each on 8 vCPUs (AMD EPYC).", "ωB97X-D3(BJ) relaxations and vibrations, and single points in four functionals, in PySCF (14 atoms): 213 s on 4 vCPUs (AMD EPYC).", "search for a reaction's path, with the learned potential OrbMol-v2, 2 runs (33 atoms): 1,789 to 1,903 s each on 16 vCPUs (AMD EPYC).", "ωB97X-D3(BJ) saddle search and vibrations, and single points in four functionals, in PySCF (33 atoms): 5,804 s on 16 vCPUs (Intel Xeon).", "CCSD(T) in a triple-zeta basis, and MP2 in that and a quadruple-zeta one, in PySCF (22 atoms): 2,165 s on 32 vCPUs (AMD EPYC).", "CCSD(T) in a triple-zeta basis, and MP2 in that and a quadruple-zeta one, in PySCF, 2 runs (11 to 14 atoms): 273 to 525 s each on 8 vCPUs (AMD EPYC, Intel Xeon).", "CCSD(T) in a triple-zeta basis, and MP2 in that and a quadruple-zeta one, in PySCF (19 atoms): 3,287 s on 16 vCPUs (AMD EPYC)."]}